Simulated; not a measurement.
{"series": "Ir clusters on bare GaN(10-10)", "what_changes": "the number of atoms", "about": "These values are gathered from the members' own records, and the series may have further members that aren't given here. A pair of members is compared in the methods that have both. The methods disagree on it if two put it in opposite orders, each by more than any stated margin, and it's otherwise too close to tell if one is within that margin. Signs are counted likewise. A percentage is null where the mean size is within the margin. Agreement between methods doesn't show that they're right.", "quantities": [{"quantity": "heaped less flat, for the whole cluster (positive if flat is lower), in eV", "methods_and_checks": ["Slab DFT in our DFT code, on the lowest flat and heaped clusters that a search with learned potentials and DFT found. Each semilocal method relaxed those, and any hybrid's or VASP's values are single points. A positive binding is a gain. One that breaks or much stretches a bond of the slab counts as reacted, and is used only where no other was found, or where most clusters react. A cluster is heaped if an atom sits on top of others, or stands over 1.2 Å above one and clearly further from the slab, so an upright one counts. Any other is called flat, and can be tilted, puckered or even three-dimensional. Either may be a saddle. This method missed our own marks against measurements. In r²SCAN+rVV10, dimers' binding on metals had a median error of 47% (0.09 eV; always guessing the measured median gives 34%), too strong in 6 of 14, with the right sign in 10 of 11 changes over 0.1 eV. Lone atoms' binding, nearly all on metals, had a median error of 26% (0.53 eV; always guessing the measured median gives 15%), too strong in 21 of 26, with the right sign in 48 of 62 changes over 0.1 eV. Whether the flat cluster of six is the lower gave the observed wetting in 50 of 59 pairs, and wrongly said 'wets' in 9 and 'does not wet' in 0, while guessing that metals alone are wetted gets 50. No nitride, silica or passivated face was among these. The search can miss a form's lowest cluster, and the slab, its mesh or a sheet's cell can be too small. A search of twice the effort from another seed, on 25 random pairs whose surface mostly stays intact, ended over 0.1 eV lower for 8 of 129 structures and as much higher for 1 (by at most 1.2 eV, or 11% of that one's binding against free atoms). It found 6 forms that the first hadn't, and missed 3. With a denser mesh (and a metal one layer thicker) or a wider sheet, the binding per atom of 12 clusters of four against free atoms moved by at most 0.09 eV (2%). Heaped less flat moved by at most 0.11 eV (10% of its mean size), but for one case whose new search missed the lowest heap, by 2.0 eV."], "members": [{"member": "2 atoms", "r²SCAN+rVV10": 1.99, "PBEsol": 1.95, "rev-vdW-DF2": 1.98, "HSE06+D3(BJ)": 2.02}, {"member": "3 atoms", "r²SCAN+rVV10": 0.94, "PBEsol": 1.17, "rev-vdW-DF2": 1.25}, {"member": "4 atoms", "note": "Its flat form's atoms differ in height by 0.9 Å, so that form isn't a level layer. Its own record lists doubts.", "r²SCAN+rVV10": 0.53, "PBEsol": 0.28, "rev-vdW-DF2": 0.42, "HSE06+D3(BJ)": 0.53}, {"member": "5 atoms", "note": "Its own record lists doubts.", "r²SCAN+rVV10": 0.15, "PBEsol": -0.1, "rev-vdW-DF2": 0.12}, {"member": "6 atoms", "note": "Its flat form's atoms differ in height by 1.0 Å, so that form isn't a level layer. A reacted structure lies 0.5 eV lower in r²SCAN+rVV10. Its own record lists doubts.", "r²SCAN+rVV10": 0.4, "rev-vdW-DF2": 0.25, "HSE06+D3(BJ)": 0.3}], "agreement": {"margin": 0.05, "all methods": {"on_each_member's_sign": {"agree": 4, "disagree": 1}, "on_each_pair's_order": {"agree": 10, "disagree": 0}}, "rev-vdW-DF2 against r²SCAN+rVV10": {"on_each_member's_sign": {"agree": 5, "disagree": 0}, "on_each_pair's_order": {"agree": 10, "disagree": 0}, "mean_difference": 0.002, "mean_absolute_difference_as_percent_of_the_mean_size": 15.2, "mean_absolute_difference_in_changes_between_members_as_percent_of_their_mean_size": 24.2}, "PBEsol against r²SCAN+rVV10": {"on_each_member's_sign": {"agree": 3, "disagree": 1}, "on_each_pair's_order": {"agree": 6, "disagree": 0}, "mean_difference": -0.0775, "mean_absolute_difference_as_percent_of_the_mean_size": 21.3, "mean_absolute_difference_in_changes_between_members_as_percent_of_their_mean_size": 27.8}, "HSE06+D3(BJ) against r²SCAN+rVV10": {"on_each_member's_sign": {"agree": 3, "disagree": 0}, "on_each_pair's_order": {"agree": 3, "disagree": 0}, "mean_difference": -0.0233, "mean_absolute_difference_as_percent_of_the_mean_size": 4.5, "mean_absolute_difference_in_changes_between_members_as_percent_of_their_mean_size": 8.2}}}, {"quantity": "binding of the last atom, against a lone adatom, in eV", "methods_and_checks": ["Slab DFT in our DFT code, on the lowest flat and heaped clusters that a search with learned potentials and DFT found. Each semilocal method relaxed those, and any hybrid's or VASP's values are single points. A positive binding is a gain. One that breaks or much stretches a bond of the slab counts as reacted, and is used only where no other was found, or where most clusters react. A cluster is heaped if an atom sits on top of others, or stands over 1.2 Å above one and clearly further from the slab, so an upright one counts. Any other is called flat, and can be tilted, puckered or even three-dimensional. Either may be a saddle. This method missed our own marks against measurements. In r²SCAN+rVV10, dimers' binding on metals had a median error of 47% (0.09 eV; always guessing the measured median gives 34%), too strong in 6 of 14, with the right sign in 10 of 11 changes over 0.1 eV. Lone atoms' binding, nearly all on metals, had a median error of 26% (0.53 eV; always guessing the measured median gives 15%), too strong in 21 of 26, with the right sign in 48 of 62 changes over 0.1 eV. Whether the flat cluster of six is the lower gave the observed wetting in 50 of 59 pairs, and wrongly said 'wets' in 9 and 'does not wet' in 0, while guessing that metals alone are wetted gets 50. No nitride, silica or passivated face was among these. The search can miss a form's lowest cluster, and the slab, its mesh or a sheet's cell can be too small. A search of twice the effort from another seed, on 25 random pairs whose surface mostly stays intact, ended over 0.1 eV lower for 8 of 129 structures and as much higher for 1 (by at most 1.2 eV, or 11% of that one's binding against free atoms). It found 6 forms that the first hadn't, and missed 3. With a denser mesh (and a metal one layer thicker) or a wider sheet, the binding per atom of 12 clusters of four against free atoms moved by at most 0.09 eV (2%). Heaped less flat moved by at most 0.11 eV (10% of its mean size), but for one case whose new search missed the lowest heap, by 2.0 eV."], "members": [{"member": "2 atoms", "r²SCAN+rVV10": 2.04, "PBEsol": 2.37, "rev-vdW-DF2": 2.17, "HSE06+D3(BJ)": 1.87}, {"member": "3 atoms", "r²SCAN+rVV10": 2.08, "PBEsol": 2.45, "rev-vdW-DF2": 2.18}, {"member": "4 atoms", "note": "Its flat form's atoms differ in height by 0.9 Å, so that form isn't a level layer. Its own record lists doubts.", "r²SCAN+rVV10": 1.8, "PBEsol": 1.9, "rev-vdW-DF2": 1.63}, {"member": "5 atoms", "note": "Its own record lists doubts.", "r²SCAN+rVV10": 2.1, "PBEsol": 2.6, "rev-vdW-DF2": 2.25}, {"member": "6 atoms", "note": "Its flat form's atoms differ in height by 1.0 Å, so that form isn't a level layer. A reacted structure lies 0.5 eV lower in r²SCAN+rVV10. Its own record lists doubts.", "r²SCAN+rVV10": 2.89, "PBEsol": 3.34, "rev-vdW-DF2": 3.14}], "agreement": {"margin": 0.05, "all methods": {"on_each_member's_sign": {"agree": 5, "disagree": 0}, "on_each_pair's_order": {"agree": 8, "disagree": 0, "too_close_to_tell": 2}}, "PBEsol against r²SCAN+rVV10": {"on_each_member's_sign": {"agree": 5, "disagree": 0}, "on_each_pair's_order": {"agree": 8, "disagree": 0, "too_close_to_tell": 2}, "mean_difference": 0.35, "mean_absolute_difference_as_percent_of_the_mean_size": 16.0, "mean_absolute_difference_in_changes_between_members_as_percent_of_their_mean_size": 41.1}, "rev-vdW-DF2 against r²SCAN+rVV10": {"on_each_member's_sign": {"agree": 5, "disagree": 0}, "on_each_pair's_order": {"agree": 8, "disagree": 0, "too_close_to_tell": 2}, "mean_difference": 0.092, "mean_absolute_difference_as_percent_of_the_mean_size": 7.3, "mean_absolute_difference_in_changes_between_members_as_percent_of_their_mean_size": 39.7}}}, {"quantity": "energy per atom over the bulk metal, in eV", "methods_and_checks": ["Slab DFT in our DFT code, on the lowest flat and heaped clusters that a search with learned potentials and DFT found. Each semilocal method relaxed those, and any hybrid's or VASP's values are single points. A positive binding is a gain. One that breaks or much stretches a bond of the slab counts as reacted, and is used only where no other was found, or where most clusters react. A cluster is heaped if an atom sits on top of others, or stands over 1.2 Å above one and clearly further from the slab, so an upright one counts. Any other is called flat, and can be tilted, puckered or even three-dimensional. Either may be a saddle. This method missed our own marks against measurements. In r²SCAN+rVV10, dimers' binding on metals had a median error of 47% (0.09 eV; always guessing the measured median gives 34%), too strong in 6 of 14, with the right sign in 10 of 11 changes over 0.1 eV. Lone atoms' binding, nearly all on metals, had a median error of 26% (0.53 eV; always guessing the measured median gives 15%), too strong in 21 of 26, with the right sign in 48 of 62 changes over 0.1 eV. Whether the flat cluster of six is the lower gave the observed wetting in 50 of 59 pairs, and wrongly said 'wets' in 9 and 'does not wet' in 0, while guessing that metals alone are wetted gets 50. No nitride, silica or passivated face was among these. The search can miss a form's lowest cluster, and the slab, its mesh or a sheet's cell can be too small. A search of twice the effort from another seed, on 25 random pairs whose surface mostly stays intact, ended over 0.1 eV lower for 8 of 129 structures and as much higher for 1 (by at most 1.2 eV, or 11% of that one's binding against free atoms). It found 6 forms that the first hadn't, and missed 3. With a denser mesh (and a metal one layer thicker) or a wider sheet, the binding per atom of 12 clusters of four against free atoms moved by at most 0.09 eV (2%). Heaped less flat moved by at most 0.11 eV (10% of its mean size), but for one case whose new search missed the lowest heap, by 2.0 eV."], "members": [{"member": "2 atoms", "r²SCAN+rVV10": 2.78, "PBEsol": 2.99, "rev-vdW-DF2": 2.66}, {"member": "3 atoms", "r²SCAN+rVV10": 2.42, "PBEsol": 2.57, "rev-vdW-DF2": 2.3}, {"member": "4 atoms", "note": "Its flat form's atoms differ in height by 0.9 Å, so that form isn't a level layer. Its own record lists doubts.", "r²SCAN+rVV10": 2.32, "PBEsol": 2.49, "rev-vdW-DF2": 2.25}, {"member": "5 atoms", "note": "Its own record lists doubts.", "r²SCAN+rVV10": 2.19, "PBEsol": 2.31, "rev-vdW-DF2": 2.1}, {"member": "6 atoms", "note": "Its flat form's atoms differ in height by 1.0 Å, so that form isn't a level layer. A reacted structure lies 0.5 eV lower in r²SCAN+rVV10. Its own record lists doubts.", "r²SCAN+rVV10": 1.98, "PBEsol": 2.06, "rev-vdW-DF2": 1.85}], "agreement": {"margin": 0.04, "all methods": {"on_each_member's_sign": {"agree": 5, "disagree": 0}, "on_each_pair's_order": {"agree": 10, "disagree": 0}}, "PBEsol against r²SCAN+rVV10": {"on_each_member's_sign": {"agree": 5, "disagree": 0}, "on_each_pair's_order": {"agree": 10, "disagree": 0}, "mean_difference": 0.146, "mean_absolute_difference_as_percent_of_the_mean_size": 6.2, "mean_absolute_difference_in_changes_between_members_as_percent_of_their_mean_size": 16.9}, "rev-vdW-DF2 against r²SCAN+rVV10": {"on_each_member's_sign": {"agree": 5, "disagree": 0}, "on_each_pair's_order": {"agree": 10, "disagree": 0}, "mean_difference": -0.106, "mean_absolute_difference_as_percent_of_the_mean_size": 4.5, "mean_absolute_difference_in_changes_between_members_as_percent_of_their_mean_size": 8.2}}}]}